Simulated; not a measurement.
{"material": "P6₃/mmc Na₃As(0001) on Pm-3m CsPbBr₃(100)", "family": "junctions of semiconductors and insulators", "design": {"substrate": "CsPbBr3 Pm-3m", "film": "Na3As", "fit": 1}, "method": "One abrupt interface between two stoichiometric slabs in vacuum, at 0 K, with the film strained to the substrate. Indices are on the axes of each space group's standard setting. Each crystal was relaxed beforehand in r²SCAN+rVV10 in VASP. The learned potential PET-MAD ranked its faces and endings, and with D3 chose the arrangement, and but for magnetic metals and some other magnets set the film's thinning and inner displacements and each slab's far face, which DFT holds as they are. r²SCAN+rVV10 in our DFT code (PAW, 480 eV, dipole correction) relaxed up to 6 Å on each side of the interface, and the same atoms of each slab alone, for up to three pairs of endings. The values are those of the pair with the highest work of separation less the cost of its two cuts, which is the potential's less what the bare slabs gain in DFT. Band edges are those of the unstrained bulk crystals in HSE06, plus any spin–orbit shift, lined up by the atoms' potentials in each slab's middle, and followed to the interface along any field there. The spin–orbit shifts of CsPbBr₃ are HSE06's own, on that build. They're how far the whole zone's edges move, against the mean potential, when the coupling is turned on. The spin–orbit shifts of Na₃As are from r²SCAN in VASP.", "check_against_measurements": {"summary": "The valence offsets were compared with published measurements on 103 pairs, whatever face was measured, and the conduction offsets on 40, many of them derived from measured gaps. They were 0.91 and 0.93 eV off (root mean square). Half of the valence offsets were within 0.38 eV, but 19 missed by over 1 eV, and the worst by 3.9 eV. Sorted afterwards, those with a face that is said to be made neutral by a partly filled plane, or with a warning of a field, did no better than predicting no change, and those with a gap of over 6 eV were about 1.2 eV off. The work and the dipole are unchecked. About a fifth of the library was added after this comparison: most of its magnets, ordered alloys and semimetals, every crystal of over 24 atoms, and those with Pr, Nd or a noble gas.", "properties": {"valence offset": {"bar": "missed, with a mean error in a change of 0.92 eV, against a bar of 0.35 and 1.76 for predicting no change", "least_change_taken_as_resolved": "0.95 eV"}, "conduction offset": {"bar": "missed, with a mean error in a change of 0.70 eV, against a bar of 0.35 and 1.42 for predicting no change", "least_change_taken_as_resolved": "0.95 eV"}}}, "warnings": ["Nothing tests how far the two crystals would react in time, or whether this interface could be grown. Other faces, endings or oxygen contents can give very different values."], "caution": "Some of these results are doubtful; see the notes after them.", "substrate": {"formula": "CsPbBr3", "space_group": "Pm-3m", "lattice_lengths_A": [5.88, 5.88, 5.88], "face": "(100)", "cells_in_the_ending": 1, "outer_planes_before_relaxing": "PbBr₂, CsBr at 2.9 Å", "on_the_relaxed_bare_face": "each element's outermost atom lies at a depth of 0.0 Å for Pb, 0.3 Å for Br and 2.8 Å for Cs", "hse06_gap_eV": 0.8, "r2scan_rvv10_gap_without_spin_orbit_coupling_eV": 1.89, "spin_orbit_coupling_included": true, "bare_ionisation_energy_eV": 4.91, "bare_electron_affinity_eV": 4.12}, "film": {"formula": "Na3As", "space_group": "P6_3/mmc", "lattice_lengths_A": [5.011, 5.011, 8.929], "face": "(0001)", "cells_in_the_ending": 1, "outer_planes_before_relaxing": "Na, NaAs at 1.5 Å", "on_the_relaxed_bare_face": "each element's outermost atom lies at a depth of 0.0 Å for Na and 1.5 Å for As", "note": "The lattice lengths are the unstrained crystal's, and the bare levels the strained film's.", "hse06_gap_eV": 0.72, "r2scan_rvv10_gap_without_spin_orbit_coupling_eV": 0.69, "spin_orbit_coupling_included": true, "bare_ionisation_energy_eV": 2.74, "bare_electron_affinity_eV": 2.03}, "fit": "5 cells of Na₃As(0001) on 3 of CsPbBr₃(100), with [1-100] along [011], in 103.7 Å² and 160 atoms; the film is strained by −0.4% and −4.2% in the plane and +0.7% along its normal", "values": {"valence_offset_eV": 0.27, "conduction_offset_eV": 0.18, "work_of_separation_J_per_m2": 0.8, "shortest_distance_across_A": 2.63, "interface_dipole_eV": -1.91, "alignment": "staggered (type II), with the lower conduction edge in CsPbBr₃ and the higher valence edge in Na₃As"}, "standard_errors": {}, "definitions": {"valence_offset_eV": "The film's valence edge less the substrate's.", "conduction_offset_eV": "The film's conduction edge less the substrate's.", "work_of_separation_J_per_m2": "The energy to part the interface into two relaxed slabs, with the film still strained.", "shortest_distance_across_A": "The shortest distance between an atom of the substrate and one of the film.", "interface_dipole_eV": "How far joining raises the film's levels against the substrate's, from where a common vacuum level puts them."}, "search": ["the learned potential PET-MAD, with D3's dispersion, relaxed 32 placings of 2 pairs of endings, and has a work of separation of 0.85 J/m² for this one", "CsPbBr₃ ends, before relaxing and in one cell of its face, in PbBr₂, CsBr at 2.9 Å", "Na₃As ends, before relaxing and in one cell of its face, in Na, NaAs at 1.5 Å"], "other_endings": null, "bonding": "shortest distance across 2.63 Å (As–Pb, the film's atom first); contacts within 1.17 times their covalent radii and 0.7 Å of both atoms' shortest: As–Pb 1.9 per nm² at 2.63–2.87 Å, Na–Br 15.4 per nm² at 2.70–3.33 Å, Na–Pb 4.8 per nm² at 3.09–3.51 Å", "structure": {"cell_A": [[5.88, 5.88, 0.0], [-11.761, 5.88, 0.0], [0.0, 0.0, 57.6]], "symbols": "Cs Br Pb Br Br Cs Br Pb Br Br Cs Br Pb Br Br Cs Br Pb Br Br Cs Br Pb Br Br Cs Br Pb Br Br Cs Br Pb Br Br Cs Br Pb Br Br Cs Br Pb Br Br Cs Br Pb Br Br Cs Br Pb Br Br Cs Br Pb Br Br Na Na As Na Na Na As Na Na Na As Na Na Na As Na Na Na As Na Na Na As Na Na Na As Na Na Na As Na Na Na As Na Na Na As Na Na Na As Na Na Na As Na Na Na As Na Na Na As Na Na Na As Na Na Na As Na Na Na As Na Na Na As Na Na Na As Na Na Na As Na Na Na As Na Na Na As Na Na Na As Na Na Na As Na Na Na As Na", "substrate_atoms": 60, "positions_from_the_learned_potential_A": [[-5.89, 5.88, 7.79], [-2.97, 8.81, 7.14], [-2.95, 8.82, 10.03], [-5.89, 8.81, 10.23], [-2.96, 5.88, 10.23], [-5.88, 5.88, 13.11], [-2.94, 8.82, 13.11], [-2.94, 8.82, 16.05], [-5.88, 8.82, 16.05], [-2.94, 5.88, 16.05], [-5.88, 5.88, 18.99], [-2.94, 8.82, 18.99], [-2.94, 8.82, 21.93], [-5.88, 8.82, 21.93], [-2.94, 5.88, 21.93], [-5.84, 5.6, 24.4], [-2.72, 9.01, 24.83], [-2.55, 7.95, 29.25], [-6.03, 8.24, 26.87], [-2.83, 5.89, 27.19], [5.87, 5.88, 7.79], [2.91, 2.93, 7.14], [2.93, 2.94, 10.03], [-0.01, 2.93, 10.23], [-8.84, 5.88, 10.23], [0.0, 0.0, 13.11], [2.94, 2.94, 13.11], [2.94, 2.94, 16.05], [0.0, 2.94, 16.05], [-8.82, 5.88, 16.05], [0.0, 0.0, 18.99], [2.94, 2.94, 18.99], [2.94, 2.94, 21.93], [0.0, 2.94, 21.93], [-8.82, 5.88, 21.93], [-5.91, 11.63, 24.4], [2.69, 3.47, 24.89], [3.07, 3.25, 28.06], [0.2, 4.14, 27.7], [-9.46, 6.29, 27.35], [-0.01, 5.88, 7.79], [-2.97, 2.93, 7.14], [-2.95, 2.94, 10.03], [-0.01, 8.81, 10.23], [2.92, 5.88, 10.23], [0.0, 5.88, 13.11], [-2.94, 2.94, 13.11], [-2.94, 2.94, 16.05], [0.0, 8.82, 16.05], [2.94, 5.88, 16.05], [0.0, 5.88, 18.99], [-2.94, 2.94, 18.99], [-2.94, 2.94, 21.93], [0.0, 8.82, 21.93], [2.94, 5.88, 21.93], [-0.05, 6.0, 24.41], [-3.05, 2.7, 24.88], [-2.65, 3.06, 28.14], [-5.84, 3.28, 27.84], [4.3, 6.01, 27.78], [-6.76, 8.9, 50.46], [-8.74, 6.92, 48.93], [2.21, 3.76, 49.01], [-6.77, 8.89, 47.46], [2.26, 3.81, 46.02], [-8.7, 6.95, 44.5], [-6.72, 8.93, 44.5], [2.27, 3.81, 42.99], [-6.75, 8.9, 41.52], [-8.72, 6.94, 40.01], [2.24, 3.78, 40.01], [-6.75, 8.9, 38.49], [2.27, 3.81, 37.03], [-8.7, 6.95, 35.52], [-6.72, 8.93, 35.52], [2.27, 3.8, 34.02], [-6.75, 9.11, 32.34], [-8.6, 7.11, 31.53], [2.21, 3.79, 31.01], [-5.11, 10.11, 28.59], [1.47, 6.55, 50.46], [-0.51, 4.57, 48.93], [-1.31, 7.29, 49.01], [1.47, 6.54, 47.46], [-1.27, 7.34, 46.02], [-0.47, 4.6, 44.5], [1.51, 6.58, 44.5], [-1.26, 7.34, 42.99], [1.48, 6.55, 41.52], [-0.49, 4.59, 40.01], [-1.29, 7.31, 40.01], [1.48, 6.55, 38.49], [-1.26, 7.34, 37.03], [-0.47, 4.6, 35.52], [1.51, 6.58, 35.52], [-1.25, 7.28, 34.16], [1.52, 6.46, 32.47], [-0.57, 4.48, 30.59], [-1.17, 7.2, 31.35], [1.35, 6.4, 29.25], [0.29, 1.85, 50.46], [4.2, 5.75, 48.93], [-2.49, 2.59, 49.01], [0.29, 1.83, 47.46], [-2.45, 2.63, 46.02], [4.24, 5.78, 44.5], [0.34, 1.88, 44.5], [-2.43, 2.64, 42.99], [0.3, 1.85, 41.52], [4.22, 5.76, 40.01], [-2.47, 2.61, 40.01], [0.3, 1.85, 38.49], [-2.43, 2.64, 37.03], [4.24, 5.78, 35.52], [0.34, 1.88, 35.52], [-2.48, 2.66, 34.02], [0.22, 1.83, 32.5], [4.29, 5.67, 30.67], [-2.55, 2.52, 30.94], [0.53, 1.58, 29.37], [-7.94, 4.2, 50.46], [-4.03, 8.1, 48.93], [-4.84, 10.82, 49.01], [-7.94, 4.19, 47.46], [-4.8, 10.86, 46.02], [-4.0, 8.13, 44.5], [-7.9, 4.23, 44.5], [-4.79, 10.87, 42.99], [-7.93, 4.2, 41.52], [-4.02, 8.11, 40.01], [-4.82, 10.84, 40.01], [-7.93, 4.2, 38.49], [-4.79, 10.87, 37.03], [-4.0, 8.13, 35.52], [-7.9, 4.23, 35.52], [-4.76, 10.91, 34.12], [-7.73, 4.25, 32.56], [-4.07, 8.2, 31.91], [-4.63, 10.93, 31.28], [-8.03, 5.2, 29.44], [-3.23, 5.38, 50.46], [-5.21, 3.4, 48.93], [-6.02, 6.12, 49.01], [-3.24, 5.36, 47.46], [-5.97, 6.16, 46.02], [-5.17, 3.43, 44.5], [-3.19, 5.4, 44.5], [-5.96, 6.17, 42.99], [-3.23, 5.37, 41.52], [-5.19, 3.41, 40.01], [-6.0, 6.14, 40.01], [-3.23, 5.37, 38.49], [-5.96, 6.16, 37.03], [-5.17, 3.43, 35.52], [-3.19, 5.4, 35.52], [-5.92, 6.19, 34.09], [-3.26, 5.23, 32.26], [-5.26, 3.49, 30.66], [-5.91, 6.22, 31.23], [-5.29, 6.14, 28.46]], "relaxed_positions_A": [[-5.89, 5.88, 7.79], [-2.97, 8.81, 7.14], [-2.95, 8.82, 10.03], [-5.89, 8.81, 10.23], [-2.96, 5.88, 10.23], [-5.88, 5.88, 13.11], [-2.94, 8.82, 13.11], [-2.94, 8.82, 16.05], [-5.88, 8.82, 16.05], [-2.94, 5.88, 16.05], [-5.88, 5.88, 18.99], [-2.94, 8.82, 18.99], [-2.94, 8.82, 21.93], [-5.88, 8.82, 21.93], [-2.94, 5.88, 21.93], [-5.84, 5.61, 24.37], [-2.73, 8.98, 24.83], [-2.54, 7.97, 29.22], [-6.03, 8.22, 26.85], [-2.82, 5.89, 27.19], [5.87, 5.88, 7.79], [2.91, 2.93, 7.14], [2.93, 2.94, 10.03], [-0.01, 2.93, 10.23], [-8.84, 5.88, 10.23], [0.0, 0.0, 13.11], [2.94, 2.94, 13.11], [2.94, 2.94, 16.05], [0.0, 2.94, 16.05], [-8.82, 5.88, 16.05], [0.0, 0.0, 18.99], [2.94, 2.94, 18.99], [2.94, 2.94, 21.93], [0.0, 2.94, 21.93], [-8.82, 5.88, 21.93], [-5.91, 11.64, 24.36], [2.69, 3.49, 24.91], [3.07, 3.23, 27.97], [0.19, 4.12, 27.69], [-9.44, 6.28, 27.3], [-0.01, 5.88, 7.79], [-2.97, 2.93, 7.14], [-2.95, 2.94, 10.03], [-0.01, 8.81, 10.23], [2.92, 5.88, 10.23], [0.0, 5.88, 13.11], [-2.94, 2.94, 13.11], [-2.94, 2.94, 16.05], [0.0, 8.82, 16.05], [2.94, 5.88, 16.05], [0.0, 5.88, 18.99], [-2.94, 2.94, 18.99], [-2.94, 2.94, 21.93], [0.0, 8.82, 21.93], [2.94, 5.88, 21.93], [-0.06, 6.01, 24.4], [-3.05, 2.71, 24.89], [-2.64, 3.06, 28.14], [-5.87, 3.3, 27.82], [4.32, 6.02, 27.75], [-6.75, 8.9, 50.51], [-8.73, 6.92, 48.98], [2.23, 3.76, 49.06], [-6.75, 8.89, 47.51], [2.27, 3.81, 46.07], [-8.69, 6.95, 44.55], [-6.71, 8.93, 44.55], [2.28, 3.81, 43.04], [-6.74, 8.9, 41.57], [-8.71, 6.94, 40.06], [2.25, 3.78, 40.06], [-6.74, 8.9, 38.54], [2.28, 3.81, 37.08], [-8.69, 6.95, 35.57], [-6.71, 8.93, 35.56], [2.28, 3.79, 34.04], [-6.76, 9.12, 32.33], [-8.62, 7.11, 31.54], [2.2, 3.8, 31.03], [-5.12, 10.12, 28.54], [1.48, 6.55, 50.51], [-0.49, 4.57, 48.98], [-1.3, 7.29, 49.06], [1.48, 6.54, 47.51], [-1.26, 7.34, 46.07], [-0.46, 4.6, 44.55], [1.53, 6.58, 44.55], [-1.25, 7.34, 43.04], [1.49, 6.55, 41.57], [-0.48, 4.59, 40.06], [-1.28, 7.31, 40.06], [1.49, 6.55, 38.54], [-1.25, 7.34, 37.08], [-0.46, 4.6, 35.57], [1.53, 6.58, 35.56], [-1.24, 7.27, 34.18], [1.53, 6.45, 32.46], [-0.56, 4.49, 30.59], [-1.18, 7.2, 31.33], [1.36, 6.37, 29.24], [0.31, 1.85, 50.51], [4.21, 5.75, 48.98], [-2.48, 2.59, 49.06], [0.3, 1.83, 47.51], [-2.43, 2.63, 46.07], [4.25, 5.78, 44.55], [0.35, 1.88, 44.55], [-2.42, 2.64, 43.04], [0.31, 1.85, 41.57], [4.23, 5.76, 40.06], [-2.46, 2.61, 40.06], [0.31, 1.84, 38.54], [-2.42, 2.64, 37.08], [4.25, 5.78, 35.57], [0.35, 1.88, 35.56], [-2.48, 2.66, 34.05], [0.21, 1.84, 32.5], [4.29, 5.67, 30.65], [-2.53, 2.51, 30.96], [0.56, 1.6, 29.37], [-7.93, 4.2, 50.51], [-4.02, 8.1, 48.98], [-4.83, 10.82, 49.06], [-7.93, 4.19, 47.51], [-4.79, 10.86, 46.07], [-3.98, 8.13, 44.55], [-7.88, 4.23, 44.55], [-4.77, 10.87, 43.04], [-7.92, 4.2, 41.57], [-4.0, 8.11, 40.06], [-4.81, 10.84, 40.06], [-7.92, 4.2, 38.54], [-4.77, 10.87, 37.08], [-3.98, 8.13, 35.57], [-7.88, 4.23, 35.56], [-4.76, 10.91, 34.12], [-7.73, 4.25, 32.57], [-4.06, 8.19, 31.9], [-4.63, 10.92, 31.26], [-8.04, 5.22, 29.43], [-3.22, 5.38, 50.51], [-5.2, 3.39, 48.98], [-6.0, 6.12, 49.06], [-3.22, 5.36, 47.51], [-5.96, 6.16, 46.07], [-5.16, 3.42, 44.55], [-3.18, 5.4, 44.55], [-5.95, 6.16, 43.04], [-3.21, 5.37, 41.57], [-5.18, 3.41, 40.06], [-5.98, 6.13, 40.06], [-3.21, 5.37, 38.54], [-5.95, 6.16, 37.08], [-5.16, 3.42, 35.57], [-3.18, 5.4, 35.56], [-5.92, 6.21, 34.12], [-3.26, 5.22, 32.27], [-5.24, 3.47, 30.65], [-5.92, 6.21, 31.24], [-5.27, 6.13, 28.45]], "largest_force_eV_per_A": 0.055}, "notes_on_the_results": {"warnings": ["The slab of CsPbBr₃ carries a field, by which its levels are put 0.14 eV higher at the interface than in its middle. The values are less sure for that.", "The joined cell has rearranged, moving an atom of Pb in CsPbBr₃ by 1.7 Å and an atom of Na in Na₃As by 2.5 Å, and another search could end elsewhere.", "The crystals have begun to react or mix, and the values include that. These atoms have lost at least half of their shortest bonds to their own crystal, and are bonded to the other: 1 Pb of CsPbBr₃ (from Br to As), 2 Br of CsPbBr₃ (from Pb to Na) and 1 Na of Na₃As (from As to Br).", "The comparison with measurements had no search of the whole zone, and took every spin–orbit shift from r²SCAN, so it doesn't test how the edges of CsPbBr₃ are found here."], "why_null": "Values of other_endings that aren't known to be sound are left out."}, "run_times": ["structure search with the learned potential PET-MAD and D3 (160 atoms): 353 s on 16 vCPUs (AMD EPYC).", "r²SCAN+rVV10 potentials and edges of a bulk crystal in our DFT code, 2 runs (5 to 8 atoms): 4 to 5 s each on 16 vCPUs (AMD EPYC).", "HSE06 band edges of a bulk crystal in our DFT code, 2 runs (5 to 8 atoms): 8 to 9 s each on 16 vCPUs (AMD EPYC, Intel Xeon).", "r²SCAN+rVV10 relaxation of a slab in our DFT code, 5 runs (60 to 160 atoms): 64 to 821 s each on 16 vCPUs (AMD EPYC, Intel Xeon).", "r²SCAN+rVV10 single point of a slab in our DFT code, 5 runs (60 to 160 atoms): 36 to 433 s each on 16 vCPUs (AMD EPYC, Intel Xeon).", "HSE06 band edges of CsPbBr₃, at listed points and over the zone, in our DFT code (5 atoms): 12 s on 16 vCPUs (Intel Xeon).", "HSE06 band edges of CsPbBr₃ over the zone, without and with spin–orbit coupling, each started from r²SCAN, in our DFT code (5 atoms): 129 s on 16 vCPUs (Intel Xeon).", "HSE06 band edges of Na₃As, at listed points and over the zone, in our DFT code (8 atoms): 10 s on 16 vCPUs (AMD EPYC)."]}